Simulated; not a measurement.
{"solid": "ZrCl3", "about": "A crystal that was calculated as a possible film or rival in conductors' atomic layer deposition. It may be unstable, or no solid at these temperatures. It was relaxed from 2 structures of databases, of which the lowest goes on, with no shaking. No other forms were searched, so this needn't be the lowest or the usual one.", "method": "Plane-wave PAW DFT, with no Hubbard U or spin–orbit coupling. rev-vdW-DF2 made the structures, and the other functionals are single points on those. Each energy had a search for lower electronic states, and is extrapolated to no smearing. optB88-vdW is close kin to rev-vdW-DF2, so their agreement shows little, and RPBE has no dispersion, which leaves layered and molecular crystals strained or unbound. Every functional's thermal terms come from rev-vdW-DF2's harmonic phonons (by phonopy), at a fixed volume, with no electronic, magnetic or configurational entropy. Melting, sublimation and other changes of phase are ignored.", "lab_check": "This sort of solid hasn't been checked against measurements here.", "formation_in_eV_an_atom": {"from": "solid Zr and Cl₂ as an ideal gas at 1 bar", "static_energy": {"rev-vdW-DF2": -1.928, "r²SCAN+rVV10": -2.108, "optB88-vdW": -2.011, "RPBE": -1.697}, "agreement_on_that": "The methods agree on the sign, and range over 0.41 eV an atom, or 21% of their mean.", "enthalpy_at_298_K": {"rev-vdW-DF2": -1.913, "r²SCAN+rVV10": -2.094, "optB88-vdW": -1.996, "RPBE": -1.682}, "free_energy_at_200_°C": {"rev-vdW-DF2": -1.632, "r²SCAN+rVV10": -1.813, "optB88-vdW": -1.715, "RPBE": -1.401}, "free_energy_at_300_°C": {"rev-vdW-DF2": -1.575, "r²SCAN+rVV10": -1.756, "optB88-vdW": -1.658, "RPBE": -1.344}, "free_energy_at_400_°C": {"rev-vdW-DF2": -1.519, "r²SCAN+rVV10": -1.699, "optB88-vdW": -1.602, "RPBE": -1.288}}, "in_rev-vdW-DF2": {"space_group": "P6_3/mcm (193)", "volume_in_Å³_an_atom": 26.46, "shortest_distances_in_Å": {"Cl–Zr": 2.549, "Zr–Zr": 3.01}, "structure": {"cell": {"a_Å": 6.372, "b_Å": 6.372, "c_Å": 6.019, "alpha": 90.0, "beta": 90.0, "gamma": 120.0}, "fractional_positions": "Zr 0.0000 0.0000 0.0000; Zr 0.0000 0.0000 0.5000; Cl 0.6772 0.0000 0.2500; Cl 0.6772 0.6772 0.7500; Cl 0.3228 0.0000 0.7500; Cl 0.3228 0.3228 0.2500; Cl 0.0000 0.6772 0.2500; Cl 0.0000 0.3228 0.7500"}, "other_forms": [{"space_group": "C2/m (12)", "higher_by_eV_an_atom": 0.045}], "phonons": {"atoms_in_the_supercell": 24, "highest_in_cm⁻¹_with_no_LO–TO_splitting": 341, "zero_point_energy_in_eV_an_atom": 0.031, "entropy_at_298_K_in_J/K_a_mole_of_formula_units": 143.7}}, "moments_in_μB": {"rev-vdW-DF2": {"largest_on_an_atom": 0.1, "net_a_formula_unit": 0.13}, "r²SCAN+rVV10": {"largest_on_an_atom": 0.13, "net_a_formula_unit": 0.17}, "optB88-vdW": {"largest_on_an_atom": 0.11, "net_a_formula_unit": 0.14}, "RPBE": {"largest_on_an_atom": 0.13, "net_a_formula_unit": 0.16}}, "doubts": ["Only collinear magnetic orders that fit this cell were searched. Without a U these functionals describe such a salt's open d shells poorly.", "Some of these results are doubtful; see the notes after them."], "notes_on_the_results": {"doubts": ["4.0% of its modes are imaginary, down to 333i cm⁻¹, so either this structure would distort or the supercell or its k-mesh is too small. They count as 50 cm⁻¹, which makes its entropy doubtful."]}, "run_times": ["rev-vdW-DF2 relaxation of a crystal, 2 runs (8 to 24 atoms): 9 to 17 s each on 16 vCPUs (AMD EPYC).", "rev-vdW-DF2 single point, with a search for lower electronic states, 2 runs (8 to 24 atoms): 13 to 88 s each on 16 vCPUs (AMD EPYC).", "r²SCAN+rVV10 single point, with a search for lower electronic states (8 atoms): 18 s on 16 vCPUs (AMD EPYC).", "optB88-vdW single point, with a search for lower electronic states (8 atoms): 13 s on 16 vCPUs (AMD EPYC).", "RPBE single point, with a search for lower electronic states (8 atoms): 17 s on 16 vCPUs (Intel Xeon).", "rev-vdW-DF2 forces for phonopy's finite displacements, in the DFT code (24 atoms): 77 s on 16 vCPUs (AMD EPYC)."]}